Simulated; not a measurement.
{"series": "Pairs of an interstitial O with a defect on a site of N in β-Si3N4, at the charge -3", "what_changes": "the partner", "about": "These values are gathered from the members' own records, and the series may have further members that aren't given here. A pair of members is compared in the methods that have both. The methods disagree on it if two put it in opposite orders, each by more than any stated margin, and it's otherwise too close to tell if one is within that margin. Signs are counted likewise. A percentage is null where the mean size is within the margin. Agreement between methods doesn't show that they're right.", "quantities": [{"quantity": "the relaxation volume with the Fermi level tied to the valence band's edge, in Å³", "methods_and_checks": ["Plane-wave PAW DFT, from supercells' stresses, with each method on its own lattice. Against measurements, and as a share of their mean size, HSE06 missed the volumes of 12 dopants in Si, Ge, GaAs and diamond by 20% on average, the pressure shifts of 16 levels in Si, Ge, GaAs and InP by 19%, and the traceless dipoles of 6 defects in Si and diamond by 26%, with every clear sign right. Most of those levels' shifts are largely the band's own. No other host was checked, and so no oxide or nitride."], "members": [{"member": "O on a site of N", "HSE06": 5.3, "DD-r²SCAN": 5.2, "r²SCAN": 5.7}, {"member": "Si on a site of N", "HSE06": 10.2, "DD-r²SCAN": 10.3, "r²SCAN": 10.9}], "agreement": {"margin": 0.7, "all methods": {"on_each_member's_sign": {"agree": 2, "disagree": 0}, "on_each_pair's_order": {"agree": 1, "disagree": 0}}, "DD-r²SCAN against HSE06": {"on_each_member's_sign": {"agree": 2, "disagree": 0}, "on_each_pair's_order": {"agree": 1, "disagree": 0}, "mean_difference": 0.0, "mean_absolute_difference_as_percent_of_the_mean_size": 1.3, "mean_absolute_difference_in_changes_between_members_as_percent_of_their_mean_size": 4.1}, "r²SCAN against HSE06": {"on_each_member's_sign": {"agree": 2, "disagree": 0}, "on_each_pair's_order": {"agree": 1, "disagree": 0}, "mean_difference": 0.55, "mean_absolute_difference_as_percent_of_the_mean_size": 7.1, "mean_absolute_difference_in_changes_between_members_as_percent_of_their_mean_size": 6.1}}}]}